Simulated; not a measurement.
{"property": "local vibrational modes of a defect", "host": "4H-SiC", "formula": "SiC", "defect": "S on a site of Si", "symbol": "S_Si", "charge": "0", "space_group_of_the_host": "P6_3mc", "series": ["Local modes of an atom on a site of Si in 4H-SiC", "Local modes of S_Si in 4H-SiC, by charge", "Local modes of S_Si(0) across hosts"], "method": "Every value is calculated by DFT, and not measured, in the plane-wave PAW program VASP 6.6.1, and is in the meta-GGA r²SCAN unless it's under another method's name. The cell has 96 sites, on the lattice of r²SCAN in our DFT code, with one mean-value k-point, a cutoff of 500 eV and the PAW files C_GW_new, S_GW and Si. Each run began with a rough one in PBEsol. The form and spin that it starts from were the lowest at this charge in HSE06, in a search of many sites, shapes and spins in our DFT code, in which this charge is stable for some Fermi levels. That leaves out states whose carrier spreads into the host's bands. Such a search misses a lower form in about 4% of cases. r²SCAN relaxed that start, and moved the light atom (S#1) by ±0.02 Å along three axes. The other force constants began as the perfect supercell's in r²SCAN, with guessed springs for new bonds. Those that a local mode needs were then calculated, by further moves along it, until at least 95% of it lay along calculated moves. That analysis is by our own code. To compare methods, the screened hybrid HSE06 and the GGAs PBEsol and RPBE were each set to relax the defect in that cell, and to move it there along the highest of those modes, up to three (only the highest of a degenerate set), allowing for a small change in their shape. All keep that one lattice. Each method's own would change its values. There is no dispersion term, spin–orbit coupling, temperature or zero-point expansion of the lattice.", "lab_check": "For modes of heavier atoms, r²SCAN passed a check against 45 measured lines in semiconductors, with none in an oxide. It found no mode for one. Its harmonic values of the rest were 2.0% off on average and 9% at worst, and its changes between defects in one host were 8% off, with the right sign in 269 of the 270 that were over 3%. HSE06 was about 2% off, and PBEsol and RPBE 3 to 4% too low. Over both H and heavier atoms, 45 isotope shifts were 4.6% off. Most of the measured lines were read in abstracts, reviews and tables, and no mode in a gap of the host's bands was among them.", "known_error": "In 95 defects in oxides, nitrides and other crystals with wide gaps, a cell of about twice this size changed local modes by 0.5% on average and 2.6% at most, but for one that relaxed otherwise. A 2×2×2 k-mesh changed those of about 120 defects by 0.2% on average and 3% at most. Harder PAW files at 950 eV changed 115 defects' modes by 0.5% on average and 7% at most. Moving every atom changed three defects' by at most 0.2%. A mode near a band's edge can count as local in one cell and not in another, and one can be missed if it's weakly localised, above all in a gap, or if it lies mostly on a displaced neighbour. Under 1,000 cm⁻¹ HSE06's values, which come from its forces, are now and then rough. ", "definitions": "A local mode here lies outside the perfect crystal's phonon bands (over 1% above their top, or in a gap and 2.5% clear of them), and has at least 30% of its kinetic energy on the light atoms and their neighbours. The defect's other atoms may have modes of their own, which are given apart, and only where they were calculated and lie over 2% above the bands. The point group is that of the atoms within about 3 Å of the defect, to 0.05 Å. Modes that it makes degenerate are given as one, at their mean, since the cell's shape and its k-points can split them, and can lower the point group too. Wavenumbers are harmonic unless they're called anharmonic, and are for each element's commonest isotope. Whether a mode shows in infrared absorption or Raman scattering isn't calculated. A light atom's force constants and own wavenumbers are with every other atom held, along its three principal axes, and aren't lines of a spectrum. Its quartiles are those of the wavenumbers among which its kinetic energy along that axis is shared once all atoms move. Inside the host's bands these are rough, since they rest mostly on the perfect crystal's force constants, and are no sharp lines. A small v is a vacancy.", "structure_in_r²SCAN": {"shape": "One S lies on a 4-fold site of Si, with 3 C at 1.81 Å.", "point_group": "Cs", "atoms_Å": {"S#1": "0.000 0.000 0.000", "C#2": "-1.391 -0.947 -0.669", "C#3": "0.102 -0.064 1.807", "C#4": "0.119 1.677 -0.674", "C#5": "0.209 -0.125 -3.219"}, "largest_force_left_eV/Å": 0.005}, "electrons_in_r²SCAN": {"net_spin_μB": 0, "least_gap_within_one_spin_at_the_k_point_eV": 0.99, "energies_of_other_net_spins_above_it_unrelaxed_eV": {"2 μB": 0.88}}, "top_of_the_host's_phonon_bands_in_r²SCAN": "956 cm⁻¹, from the force constants of a perfect cell of 160 sites. Those lack the long-range field of the longest longitudinal optical waves, which may lie higher, or in a gap. Without that field a gap among the optical bands can also close, and a mode in it then isn't listed.", "local_modes": [{"r²SCAN_wavenumber_cm⁻¹": 720, "degeneracy": 1, "lies": "in the gap between the host's phonon bands, from 627 to 740 cm⁻¹", "motion": "It's mostly a motion of other atoms, with under a tenth of its kinetic energy on S#1.", "shares_of_its_kinetic_energy": {"C#5": 0.27, "C#2": 0.2, "C#4": 0.14, "C#3": 0.07, "S#1": 0.04}, "moves_for_a_longest_of_1": {"S#1": "0.08 -0.04 0.20", "C#2": "-0.23 -0.21 -0.80", "C#3": "-0.31 0.20 -0.34", "C#4": "0.14 0.28 -0.65", "C#5": "-0.74 0.41 -0.53"}, "changes_of_bonds_with_those_moves": {"S#1–C#4": 0.62, "S#1–C#2": 0.7, "S#1–C#3": -0.57}, "isotopes_in_r²SCAN": [{"change": "³⁴S in place of ³²S at S#1", "wavenumber_cm⁻¹": 719, "shift_cm⁻¹": -0.7}], "by_method_cm⁻¹": {"r²SCAN": 720, "HSE06": 738, "PBEsol": 712, "RPBE": 716}, "methods'_range_as_%_of_their_mean": 3.7}, {"r²SCAN_wavenumber_cm⁻¹": 710, "degeneracy": 1, "lies": "in the gap between the host's phonon bands, from 627 to 740 cm⁻¹", "motion": "It's mostly a motion of other atoms, with under a tenth of its kinetic energy on S#1.", "shares_of_its_kinetic_energy": {"C#2": 0.36, "C#4": 0.3, "S#1": 0.09}, "moves_for_a_longest_of_1": {"S#1": "0.16 0.25 0.03", "C#2": "-0.63 -0.47 -0.62", "C#3": "0.02 0.07 -0.10", "C#4": "-0.04 -0.59 0.70", "C#5": "0.12 -0.02 0.10"}, "changes_of_bonds_with_those_moves": {"S#1–C#4": -1.04, "S#1–C#2": 1.23, "S#1–C#3": -0.13}, "isotopes_in_r²SCAN": [{"change": "³⁴S in place of ³²S at S#1", "wavenumber_cm⁻¹": 708, "shift_cm⁻¹": -1.9}], "by_method_cm⁻¹": {"r²SCAN": 710, "HSE06": 734, "PBEsol": 698, "RPBE": 696}, "methods'_range_as_%_of_their_mean": 5.3}, {"r²SCAN_wavenumber_cm⁻¹": 704, "degeneracy": 1, "lies": "in the gap between the host's phonon bands, from 627 to 740 cm⁻¹", "motion": "It's mostly a motion of other atoms, with under a tenth of its kinetic energy on S#1.", "shares_of_its_kinetic_energy": {"C#3": 0.53, "S#1": 0.08, "C#5": 0.07, "C#4": 0.04, "C#2": 0.02}, "moves_for_a_longest_of_1": {"S#1": "-0.02 0.06 -0.22", "C#2": "0.04 0.10 -0.17", "C#3": "0.24 -0.16 0.96", "C#4": "-0.09 -0.26 -0.02", "C#5": "-0.25 0.15 -0.23"}, "changes_of_bonds_with_those_moves": {"S#1–C#4": -0.38, "S#1–C#3": 1.2}, "isotopes_in_r²SCAN": [{"change": "³⁴S in place of ³²S at S#1", "wavenumber_cm⁻¹": 702, "shift_cm⁻¹": -1.6}, {"change": "¹³C in place of ¹²C at C#3", "wavenumber_cm⁻¹": 683, "shift_cm⁻¹": -21.4}], "by_method_cm⁻¹": {"r²SCAN": 704, "HSE06": 724, "PBEsol": 693, "RPBE": 690}, "methods'_range_as_%_of_their_mean": 4.8}, {"r²SCAN_wavenumber_cm⁻¹": 693, "degeneracy": 1, "lies": "in the gap between the host's phonon bands, from 627 to 740 cm⁻¹", "motion": "It's mostly a motion of other atoms, with under a tenth of its kinetic energy on S#1.", "shares_of_its_kinetic_energy": {"C#4": 0.27, "C#2": 0.19, "C#5": 0.16, "C#3": 0.1}, "moves_for_a_longest_of_1": {"S#1": "0.09 -0.08 0.05", "C#2": "-0.62 -0.52 -0.23", "C#3": "0.14 -0.09 0.58", "C#4": "0.14 0.91 -0.40", "C#5": "0.40 -0.23 0.61"}, "changes_of_bonds_with_those_moves": {"S#1–C#4": 1.09, "S#1–C#2": 0.88, "S#1–C#3": 0.53}}], "modes_above_the_bands_on_the_defect's_other_atoms": [{"r²SCAN_wavenumber_cm⁻¹": 1012, "atom_with_the_largest_share": "C (73%), 2.6 Å from the nearest light atom, with Si at 1.77 Å, Si at 1.78 Å and Si at 1.78 Å"}, {"r²SCAN_wavenumber_cm⁻¹": 1009, "atom_with_the_largest_share": "C (72%), 2.6 Å from the nearest light atom, with Si at 1.77 Å, Si at 1.78 Å and Si at 1.78 Å"}], "light_atoms_in_r²SCAN": [{"atom": "S#1", "neighbours_Å": {"C#4": 1.811, "C#2": 1.811, "C#3": 1.811}, "principal_axes": [{"axis": "0.54 0.44 0.72", "force_constant_eV/Å²": 24.0, "own_wavenumber_cm⁻¹": 452, "quartiles_cm⁻¹": [260, 390, 520]}, {"axis": "0.19 0.76 -0.62", "force_constant_eV/Å²": 23.9, "own_wavenumber_cm⁻¹": 451, "quartiles_cm⁻¹": [260, 380, 520]}, {"axis": "0.82 -0.47 -0.33", "force_constant_eV/Å²": 11.5, "own_wavenumber_cm⁻¹": 313, "quartiles_cm⁻¹": [220, 240, 350]}]}], "bonds_by_method_Å": {"mean from S#1 to C#4, C#2 and C#3": {"r²SCAN": 1.811, "HSE06": 1.803, "PBEsol": 1.809, "RPBE": 1.818}}, "host_crystal": {"primitive_cell_Å": ["3.0779 0.0000 0.0000", "-1.5390 2.6655 0.0000", "0.0000 0.0000 10.0772"], "supercell_matrices": {"96 sites": [[4, 2, 0], [-2, 2, 0], [1, 2, 1]]}}, "run_times": ["r²SCAN relaxation, force constants and local modes, in VASP, in the small cell (96 atoms): 3,177 s on 16 vCPUs (Intel Xeon).", "HSE06 relaxation and displacements, in VASP, in the small cell (96 atoms): 1,152 s on 32 vCPUs (Intel Xeon).", "PBEsol relaxation and displacements, in VASP, in the small cell (96 atoms): 348 s on 16 vCPUs (AMD EPYC).", "RPBE relaxation and displacements, in VASP, in the small cell (96 atoms): 411 s on 16 vCPUs (Intel Xeon).", "r²SCAN single point at another spin, in VASP, in the small cell (96 atoms): 133 s on 16 vCPUs (AMD EPYC)."]}